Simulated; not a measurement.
{"formula": "NiIr2Te4", "space_group": "Fd-3m", "property": "plasma frequency and Fermi velocity", "method": {"name": "r²SCAN", "program": "The DFT code and BoltzTraP2 26.3.1", "known_error": "In our tests on 28 metals, its plasma frequencies missed the measured ones by 13% in the median and were mostly too high, most of all in the magnets Fe and FeSn, at 1.7 and 2.6 times the measured."}, "notes": ["BoltzTraP2 interpolated the bands from 72 irreducible k-points. The sums over the Fermi surface are at 300 K, without spin–orbit coupling. The plasma frequency is Drude's, unscreened. All electrons are taken to have one mean free path λ, which isn't calculated. Correlations that make electrons heavier are left out."], "structure": {"origin_choice": 2, "cell": {"a": 10.88}, "sites": [["Ir", "16c", 0, 0, 0], ["Ni", "8b", 0.375, 0.375, 0.375], ["Te", "32e", 0.2441, 0.2441, 0.2441]], "relaxed_in": "r²SCAN", "starting_structure": "a guess, made by putting other elements into a known structure and scaling its cell"}, "values": {"plasma_frequency_eV": 1.7, "rms_fermi_velocity_1e5_m_per_s": 3.05, "resistivity_times_mean_free_path_1e-16_ohm_m2": 60.1}, "ground_state": {"method": "r²SCAN", "program": "dft", "energy_above_hull_meV_per_atom": 2, "magnetic_order": "none"}, "notes_on_the_results": {"notes": ["On their own k-mesh, these sums have 0.27 states per eV and atom at the Fermi level."]}, "run_times": {"this_property": ["r²SCAN single point with band energies, 2 runs (14 atoms, 5×5×5 k-mesh): 22 s (bands at 16 k-points) and 31 s (bands at 35 k-points) on 4 vCPUs (Intel Xeon).", "r²SCAN single point with band energies, 3 runs (14 atoms, 5×5×5 k-mesh): from 6 s (bands at 72 k-points) to 65 s (bands at 320 k-points) on 16 vCPUs, summing to 87 s.", "BoltzTraP2, band interpolation and Boltzmann transport, 3 runs (14 atoms, 6 bands): from 2 s (16 irreducible k-points) to 4 s (72 irreducible k-points) on 4 vCPUs (AMD EPYC), summing to 9 s.", "Together these used 27 vCPU-minutes."]}}